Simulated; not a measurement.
{"formula": "FrAlH2", "space_group": "Cmcm", "property": "relaxed structure and formation energy", "method": {"name": "r²SCAN", "program": "dft", "known_error": "On compounds other than oxides and halides in our tests, it missed measured formation enthalpies by 0.06 eV per atom and volumes by 1.6% on average."}, "notes": ["A learned potential took the relaxation's first steps, and DFT finished it. No distortion of lower symmetry was looked for, except any that an order of spins or orbitals brings, so the crystal may be unstable against one.", "The values with spin–orbit coupling rest on a further run, with no atom moved. All the others leave it out.", "The hull is built from a list of measured and predicted phases of these elements, in the same method. Most of those were relaxed by a learned potential and then loosely by DFT, which in a few left the potential's cell as it was.", "The formation energy leaves out zero-point energy, which matters with so much hydrogen.", "The formation energy is relative to bcc Fr (a calculated form, as the solid has never been made), fcc Al and H₂ molecules.", "Our list of phases has no other structure of this formula, so none was compared.", "Nearly all the compounds of Fr from which the hull is built are copies of like elements' compounds, so a missing competing phase is likelier than usual.", "Francium has no stable isotope, so this crystal is radioactive."], "values": {"formation_energy_eV_per_atom": -0.225, "energy_above_hull_meV_per_atom": 9, "band_gap_eV": 1.06, "gap_is_direct": true, "least_direct_gap_eV": 1.06, "density_g_per_cm3": 4.19, "volume_Å3_per_atom": 24.99, "magnetic_order": "none", "formation_energy_with_spin_orbit_eV_per_atom": -0.227, "band_gap_with_spin_orbit_eV": 1.06, "least_direct_gap_with_spin_orbit_eV": 1.06, "dimensions_of_bonding": 3, "is_polar": false, "nearest_neighbours_Å": {"Al–H": 1.67, "Fr–H": 3.08}, "neighbours": {"Fr": "6 H (4 at 3.08 and 2 at 3.18 Å)", "Al": "2 H at 1.67 Å (99° apart)", "H": "1 Al at 1.67 Å and 3 Fr (2 at 3.08 and 1 at 3.18 Å)"}, "shortest_distances_of_other_pairs_Å": {"Al–Al": 2.73}, "lowest_mixture_of_other_formulas": [{"formula": "Fr3Al2H9", "space_group": "P6_3/mmc", "share_of_atoms": 0.778, "formation_energy_eV_per_atom": -0.3, "structure_is_by_analogy": true}, {"formula": "Al", "share_of_atoms": 0.139}, {"formula": "Fr", "share_of_atoms": 0.083}], "energy_above_that_mixture_meV_per_atom": 9}, "structure": {"cell": {"a": 6.24, "b": 13.089, "c": 4.896}, "sites": [["Fr", "4c", 0, 0.1481, 0.25], ["Al", "4c", 0, 0.4538, 0.25], ["H", "8g", 0.2042, 0.3709, 0.25]], "relaxed_in": "r²SCAN", "before_relaxation": {"source": "a guess, made by putting other elements into another crystal's structure, with its cell estimated from like compounds, by learned potentials and a fit to DFT's volumes", "space_group": "Cmcm", "cell": {"a": 6.052, "b": 13.027, "c": 4.898}, "sites": [["Fr", "4c", 0, 0.1522, 0.25], ["Al", "4c", 0, 0.4522, 0.25], ["H", "8g", 0.2106, 0.3678, 0.25]]}}, "notes_on_the_results": {"notes": ["The strongest bonds, judged by their lengths, form a three-dimensional network only if contacts that aren't among the listed neighbours are counted too, of which the shortest is Fr–Al at 4.03 Å.", "The relaxed crystal is itself among the listed phases, one built by analogy with a form of CsAlH₂.", "No moments survive from a start with parallel spins.", "The band gap is direct, at Γ.", "At its size, the gap in r²SCAN is typically 20 to 40% too narrow, by our tests, and can be under half the real one."]}, "run_times": {"relaxation_and_ground_state": ["The learned potential PET-MAD, first guess at the structure, which DFT may not use (8 atoms): 17 s on 4 vCPUs (AMD EPYC).", "r²SCAN single point, 3 runs (8 atoms): from 3 s (36 k-points) to 10 s (48 k-points, spin-polarised) on 4 vCPUs (AMD EPYC), summing to 19 s.", "r²SCAN relaxation (8 atoms, 48 k-points, 8 steps): 23 s on 4 vCPUs (AMD EPYC).", "r²SCAN single point with band energies, 2 runs (8 atoms, 48 k-points): 3 s (bands at 4 k-points) and 7 s (bands at 77 k-points) on 4 vCPUs (AMD EPYC).", "r²SCAN+SOC single point with band energies (8 atoms, 36 k-points, bands at 9 k-points): 17 s on 4 vCPUs (AMD EPYC).", "Together these used 5.7 vCPU-minutes."]}}